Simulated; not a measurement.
{"formula": "Sr2SiSe2S2", "space_group": "P2_1/m", "property": "orbital make-up of the electronic states", "method": {"name": "r²SCAN+rVV10, with Löwdin's projections of the states", "program": "our DFT code", "known_error": "In our tests on 61 crystals, our DFT code and VASP agreed within 0.05 eV on a centre and 1 point on a share nine times in ten, but another choice of orbitals often changes a share by 10 to 60% of itself, and typically moves a centre by 0.1 eV, or by 0.3 for an early metal's d and 0.7 for a metal's p."}, "notes": ["Our DFT code projects the states on free atoms' orbitals, made orthogonal by Löwdin's method, and our own script averages over energy, so counts and shares are approximate.", "A shell's centre is the mean energy of the middle 80% of its filled states, over all its element's atoms, and its marks are the means around their 10% and 90% points. Its count includes its share of the bonds, so a formally empty shell has one too.", "Energies are from the valence-band top, and states are counted down to −17 eV. A shell may have gaps between its marks, so its centre is a mean and needn't be a level. Weight in a distant band can pull a mark far out, and the centre too.", "The shares of the highest filled and the lowest empty state are means over any states that are degenerate with them. Those within 0.3 eV can differ, since a flatter band nearby can outweigh that state.", "The rest of the states lies in shells that aren't named, such as most elements' outer s, or in no orbital, as between the atoms. Most metals' empty p shells aren't projected on, so their neighbours' counts and shares take in part of that weight.", "The empty d shell of Sr is projected on for the shares, and not for the counts.", "The d shell of Sr is wide enough to take in part of the neighbours' states, so its weight in the filled states can be too high.", "These states are calculated without spin–orbit coupling, which would split Se 4p.", "The remaining notes are on the crystal's structure and ground state.", "The gap in r²SCAN+rVV10 is typically 20 to 30% too narrow, by our tests."], "values": {"filled_shells": {"Si 3p": {"electrons_per_atom": 2.3, "centre_eV": null, "lower_mark_eV": null, "upper_mark_eV": -3.2}, "Se 4p": {"electrons_per_atom": 5.0, "centre_eV": -1.79, "lower_mark_eV": -4.5, "upper_mark_eV": -0.6}, "S 3p": {"electrons_per_atom": 5.0, "centre_eV": -2.42, "lower_mark_eV": -4.8, "upper_mark_eV": -0.9}}, "shares_within_0.3_eV_of_the_valence_band_top_percent": {"Se 4p": 81, "S 3p": 14, "Sr 4d": 2, "the rest": 2}, "shares_within_0.3_eV_of_the_conduction_band_bottom_percent": {"Sr 4d": 48, "Se 4p": 14, "Si 3p": 11, "S 3p": 3, "the rest": 25}, "shares_of_the_highest_filled_state_percent": {"Se 4p": 84, "S 3p": 14, "Sr 4d": 1, "the rest": 1}, "shares_of_the_lowest_empty_state_percent": {"Sr 4d": 64, "Se 4p": 11, "Si 3p": 9, "S 3p": 1, "the rest": 14}}, "structure": {"cell": {"a": 6.773, "b": 6.647, "c": 8.355, "beta": 108.03}, "sites": [["Sr", "2e", 0.219, 0.25, 0.0514], ["Sr", "2e", 0.2517, 0.25, 0.5631], ["Si", "2e", 0.7838, 0.25, 0.2013], ["Se", "2e", 0.591, 0.25, 0.3802], ["Se", "2e", 0.6127, 0.25, 0.9221], ["S", "4f", 0.0112, 0.5011, 0.7425]], "relaxed_in": "r²SCAN+rVV10", "starting_structure": "a guess, made by putting other elements into another crystal's structure, and relaxing or resizing it with learned potentials"}, "ground_state": {"method": "r²SCAN+rVV10", "program": "our DFT code", "energy_above_hull_meV_per_atom": 0, "magnetic_order": "none"}, "notes_on_the_results": {"notes": ["Part of Si 3p lies far down, among the s bands, which pull its lower mark down to −12.3 eV, and can pull its centre too, which comes out at −6.58 eV, so neither is given as a value."]}, "run_times": {"this_property": ["Our DFT code, r²SCAN+rVV10 single point with density of states, 2 runs (14 atoms, 4×4×4 k-mesh, 567-point k-mesh for the density of states): 33 to 74 s each on 16 vCPUs (AMD EPYC).", "Of these, the runs added for the analysis of the shells (methods run: r²SCAN+rVV10) used 8.8 vCPU-minutes.", "Of these, the runs added for the analysis of the band edges (methods run: r²SCAN+rVV10) used 20 vCPU-minutes.", "A calculation may also rest on runs that weren't added for it."]}}